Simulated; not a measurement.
{"material": "F-43m BeTe(110) on I-4 ZnAl₂Te₄(100)", "family": "junctions of semiconductors and insulators", "design": {"substrate": "ZnAl2Te4", "film": "BeTe", "fit": 1}, "method": "One abrupt interface between two stoichiometric slabs in vacuum, at 0 K, with the film strained to the substrate. Indices are on the axes of each space group's standard setting. Each crystal was relaxed beforehand in r²SCAN+rVV10 in VASP. The learned potential PET-MAD ranked its faces and endings, and with D3 chose the arrangement, and but for magnetic metals and some other magnets set the film's thinning and inner displacements and each slab's far face, which DFT holds as they are. r²SCAN+rVV10 in our DFT code (PAW, 480 eV, dipole correction) relaxed up to 6 Å on each side of the interface, and the same atoms of each slab alone, for up to three pairs of endings. The values are those of the pair with the highest work of separation less the cost of its two cuts, which is the potential's less what the bare slabs gain in DFT. Band edges are those of the unstrained bulk crystals in HSE06, plus any spin–orbit shift from r²SCAN in VASP, lined up by the atoms' potentials in each slab's middle, and followed to the interface along any field there.", "check_against_measurements": {"summary": "The valence offsets were compared with published measurements on 103 pairs, whatever face was measured, and the conduction offsets on 40, many of them derived from measured gaps. They were 0.91 and 0.93 eV off (root mean square). Half of the valence offsets were within 0.38 eV, but 19 missed by over 1 eV, and the worst by 3.9 eV. Sorted afterwards, those with a face that is said to be made neutral by a partly filled plane, or with a warning of a field, did no better than predicting no change, and those with a gap of over 6 eV were about 1.2 eV off. The work and the dipole are unchecked. About a fifth of the library was added after this comparison: most of its magnets, ordered alloys and semimetals, every crystal of over 24 atoms, and those with Pr, Nd or a noble gas.", "properties": {"valence offset": {"bar": "missed, with a mean error in a change of 0.92 eV, against a bar of 0.35 and 1.76 for predicting no change", "least_change_taken_as_resolved": "0.95 eV"}, "conduction offset": {"bar": "missed, with a mean error in a change of 0.70 eV, against a bar of 0.35 and 1.42 for predicting no change", "least_change_taken_as_resolved": "0.95 eV"}}}, "known_limit": "Our DFT code often warns that a k-mesh, which is shifted off Γ, lacks the crystal's symmetry. For 107 bulk crystals with that warning, the HSE06 gaps were within 0.1 eV of VASP's. Its effect on the slabs is untested.", "warnings": ["Nothing tests how far the two crystals would react in time, or whether this interface could be grown. Other faces, endings or oxygen contents can give very different values."], "caution": "Some of these results are doubtful; see the notes after them.", "substrate": {"formula": "ZnAl2Te4", "space_group": "I-4", "lattice_lengths_A": [6.006, 6.006, 11.836], "face": "(100)", "cells_in_the_ending": 1, "outer_planes_before_relaxing": "Te₂, ZnAl₂ at 1.6 Å (the cut goes through a plane of Te₄, and leaves it partly filled, with Te₂)", "on_the_relaxed_bare_face": "each element's outermost atom lies at a depth of 0.0 Å for Te, 1.5 Å for Al and 2.0 Å for Zn", "hse06_gap_eV": 2.2, "r2scan_rvv10_gap_without_spin_orbit_coupling_eV": 2.06, "spin_orbit_coupling_included": true, "bare_ionisation_energy_eV": 6.1, "bare_electron_affinity_eV": 3.9}, "film": {"formula": "BeTe", "space_group": "F-43m", "lattice_lengths_A": [5.645, 5.645, 5.645], "face": "(110)", "cells_in_the_ending": 1, "outer_planes_before_relaxing": "BeTe, BeTe at 2.0 Å", "on_the_relaxed_bare_face": "each element's outermost atom lies at a depth of 0.0 Å for Te and 0.6 Å for Be", "note": "The lattice lengths are the unstrained crystal's, and the bare levels the strained film's.", "hse06_gap_eV": 2.38, "r2scan_rvv10_gap_without_spin_orbit_coupling_eV": 2.3, "spin_orbit_coupling_included": true, "bare_ionisation_energy_eV": 5.55, "bare_electron_affinity_eV": 3.16}, "fit": "6 cells of BeTe(110) on 2 of ZnAl₂Te₄(100), with [001] along [001], in 142.2 Å² and 204 atoms; the film is strained by +4.8% and +0.3% in the plane and −1.3% along its normal", "values": {"valence_offset_eV": 0.55, "conduction_offset_eV": 0.73, "work_of_separation_J_per_m2": 0.11, "shortest_distance_across_A": 3.82, "interface_dipole_eV": -0.01, "alignment": "staggered (type II), with the lower conduction edge in ZnAl₂Te₄ and the higher valence edge in BeTe"}, "standard_errors": {}, "definitions": {"valence_offset_eV": "The film's valence edge less the substrate's.", "conduction_offset_eV": "The film's conduction edge less the substrate's.", "work_of_separation_J_per_m2": "The energy to part the interface into two relaxed slabs, with the film still strained.", "shortest_distance_across_A": "The shortest distance between an atom of the substrate and one of the film.", "interface_dipole_eV": "How far joining raises the film's levels against the substrate's, from where a common vacuum level puts them."}, "search": ["the learned potential PET-MAD, with D3's dispersion, relaxed 32 placings, and has a work of separation of 0.09 J/m² for this one", "ZnAl₂Te₄ ends, before relaxing and in one cell of its face, in Te₂, ZnAl₂ at 1.6 Å (the cut goes through a plane of Te₄, and leaves it partly filled, with Te₂)", "BeTe ends, before relaxing and in one cell of its face, in BeTe, BeTe at 2.0 Å"], "other_endings": [], "bonding": "shortest distance across 3.82 Å (Te–Te, the film's atom first); contacts within 1.17 times their covalent radii and 0.7 Å of both atoms' shortest: none", "structure": {"cell_A": [[0.0, 11.836, 0.0], [-12.012, 0.0, 0.0], [0.0, 0.0, 53.76]], "symbols": "Te Te Zn Al Al Te Te Te Te Zn Al Al Te Te Te Te Zn Al Al Te Te Te Te Zn Al Al Te Te Te Te Zn Al Al Te Te Te Te Zn Al Al Te Te Te Te Zn Al Al Te Te Te Te Zn Al Al Te Te Te Te Zn Al Al Te Te Te Te Zn Al Al Te Te Te Te Zn Al Al Te Te Te Te Zn Al Al Te Te Be Te Be Te Be Te Be Te Be Te Be Te Be Te Be Te Be Te Be Te Be Te Be Te Be Te Be Te Be Te Be Te Be Te Be Te Be Te Be Te Be Te Be Te Be Te Be Te Be Te Be Te Be Te Be Te Be Te Be Te Be Te Be Te Be Te Be Te Be Te Be Te Be Te Be Te Be Te Be Te Be Te Be Te Be Te Be Te Be Te Be Te Be Te Be Te Be Te Be Te Be Te Be Te Be Te Be Te Be Te Be Te Be Te Be Te Be Te Be Te", "substrate_atoms": 84, "positions_from_the_learned_potential_A": [[-1.45, 7.34, 7.03], [-4.56, 10.41, 7.11], [-2.6, 6.43, 9.05], [-3.41, 11.36, 9.12], [-6.04, 8.82, 8.53], [-4.58, 1.6, 10.13], [-1.42, 4.35, 10.16], [-1.49, 10.21, 10.35], [-4.52, 7.56, 10.36], [-6.01, 0.03, 11.77], [-6.0, 5.9, 11.76], [-2.99, 2.97, 11.76], [-1.57, 7.49, 13.17], [-4.42, 10.27, 13.19], [-4.59, 4.35, 13.33], [-1.43, 1.57, 13.35], [-3.0, 5.92, 14.76], [-3.0, 0.0, 14.76], [-6.01, 8.88, 14.76], [-4.57, 1.57, 16.17], [-1.41, 4.35, 16.19], [-1.59, 10.27, 16.33], [-4.44, 7.49, 16.35], [-6.01, 0.0, 17.76], [-6.01, 5.92, 17.76], [-3.0, 2.96, 17.76], [-1.57, 7.49, 19.18], [-4.42, 10.27, 19.2], [-4.59, 4.35, 19.33], [-1.43, 1.57, 19.35], [-3.01, 5.96, 20.75], [-3.01, 11.82, 20.76], [-6.02, 8.9, 20.76], [-4.49, 1.63, 22.16], [-1.51, 4.28, 22.13], [-1.59, 10.26, 22.36], [-4.44, 7.54, 22.39], [-6.41, 0.52, 23.49], [-5.59, 5.44, 23.34], [-2.95, 2.9, 23.95], [-4.39, 4.54, 25.35], [-1.6, 1.38, 25.48], [-7.46, 7.34, 7.03], [-10.57, 10.41, 7.11], [-8.61, 6.43, 9.05], [-9.42, 11.36, 9.12], [-0.04, 8.82, 8.53], [-10.58, 1.6, 10.13], [-7.42, 4.35, 10.16], [-7.5, 10.21, 10.35], [-10.53, 7.56, 10.36], [-0.0, 0.03, 11.77], [-12.01, 5.9, 11.76], [-9.0, 2.97, 11.76], [-7.58, 7.49, 13.17], [-10.42, 10.27, 13.19], [-10.6, 4.35, 13.33], [-7.44, 1.57, 13.35], [-9.01, 5.92, 14.76], [-9.01, 0.0, 14.76], [0.0, 8.88, 14.76], [-10.58, 1.57, 16.17], [-7.42, 4.35, 16.19], [-7.6, 10.27, 16.33], [-10.44, 7.49, 16.35], [0.0, 0.0, 17.76], [0.0, 5.92, 17.76], [-9.01, 2.96, 17.76], [-7.58, 7.49, 19.18], [-10.42, 10.27, 19.2], [-10.6, 4.35, 19.33], [-7.44, 1.57, 19.35], [-9.02, 5.96, 20.75], [-9.02, 11.83, 20.77], [-0.01, 8.89, 20.75], [-10.48, 1.63, 22.2], [-7.55, 4.3, 22.19], [-7.59, 10.28, 22.37], [-10.45, 7.53, 22.4], [-0.4, 0.48, 23.47], [-11.63, 5.44, 23.37], [-8.99, 2.93, 24.04], [-10.5, 4.53, 25.42], [-7.55, 1.45, 25.52], [-5.13, 11.09, 46.12], [-3.13, 0.39, 46.73], [-3.13, 1.8, 44.73], [-5.13, 9.18, 44.67], [-5.13, 10.69, 42.71], [-3.13, 0.33, 42.72], [-3.13, 1.81, 40.75], [-5.14, 9.2, 40.75], [-5.14, 10.69, 38.78], [-3.13, 0.33, 38.78], [-3.13, 1.81, 36.82], [-5.14, 9.2, 36.82], [-5.14, 10.69, 34.85], [-3.13, 0.33, 34.85], [-3.13, 1.82, 32.89], [-5.13, 9.21, 32.88], [-5.13, 10.68, 30.86], [-3.12, 0.3, 30.92], [-3.12, 2.22, 29.48], [-5.13, 9.27, 28.85], [-5.13, 5.17, 46.12], [-3.13, 6.31, 46.73], [-3.13, 7.72, 44.73], [-5.13, 3.27, 44.67], [-5.13, 4.78, 42.71], [-3.13, 6.25, 42.72], [-3.13, 7.73, 40.75], [-5.14, 3.28, 40.75], [-5.14, 4.77, 38.78], [-3.13, 6.24, 38.78], [-3.13, 7.73, 36.82], [-5.14, 3.28, 36.82], [-5.14, 4.77, 34.85], [-3.13, 6.24, 34.85], [-3.13, 7.74, 32.89], [-5.13, 3.29, 32.89], [-5.13, 4.77, 30.9], [-3.13, 6.24, 30.93], [-3.12, 8.14, 29.47], [-5.13, 3.35, 28.91], [-9.13, 11.09, 46.12], [-7.13, 0.39, 46.73], [-7.13, 1.8, 44.73], [-9.13, 9.18, 44.67], [-9.14, 10.69, 42.71], [-7.13, 0.33, 42.72], [-7.14, 1.81, 40.75], [-9.14, 9.2, 40.75], [-9.14, 10.69, 38.78], [-7.14, 0.33, 38.78], [-7.14, 1.81, 36.82], [-9.14, 9.2, 36.82], [-9.14, 10.69, 34.85], [-7.14, 0.33, 34.85], [-7.13, 1.82, 32.89], [-9.14, 9.21, 32.88], [-9.14, 10.67, 30.86], [-7.14, 0.29, 30.92], [-7.13, 2.2, 29.48], [-9.13, 9.27, 28.84], [-9.13, 5.17, 46.12], [-7.13, 6.31, 46.73], [-7.13, 7.72, 44.73], [-9.13, 3.27, 44.67], [-9.14, 4.78, 42.71], [-7.13, 6.25, 42.72], [-7.14, 7.73, 40.75], [-9.14, 3.28, 40.75], [-9.14, 4.77, 38.78], [-7.14, 6.24, 38.78], [-7.14, 7.73, 36.82], [-9.14, 3.28, 36.82], [-9.14, 4.77, 34.85], [-7.14, 6.24, 34.85], [-7.13, 7.74, 32.89], [-9.14, 3.29, 32.89], [-9.14, 4.77, 30.88], [-7.13, 6.23, 30.92], [-7.13, 8.13, 29.47], [-9.12, 3.35, 28.89], [-1.12, 11.09, 46.12], [-11.13, 0.39, 46.73], [-11.14, 1.8, 44.73], [-1.13, 9.18, 44.67], [-1.13, 10.69, 42.71], [-11.14, 0.33, 42.72], [-11.14, 1.81, 40.75], [-1.13, 9.2, 40.75], [-1.13, 10.69, 38.78], [-11.14, 0.33, 38.78], [-11.14, 1.81, 36.82], [-1.13, 9.2, 36.82], [-1.13, 10.69, 34.85], [-11.14, 0.33, 34.85], [-11.14, 1.82, 32.89], [-1.13, 9.22, 32.88], [-1.12, 10.68, 30.86], [-11.14, 0.31, 30.91], [-11.15, 2.23, 29.47], [-1.12, 9.27, 28.84], [-1.12, 5.17, 46.12], [-11.13, 6.31, 46.73], [-11.14, 7.72, 44.73], [-1.13, 3.27, 44.67], [-1.13, 4.78, 42.71], [-11.14, 6.25, 42.72], [-11.14, 7.73, 40.75], [-1.13, 3.28, 40.75], [-1.13, 4.77, 38.78], [-11.14, 6.24, 38.78], [-11.14, 7.73, 36.82], [-1.13, 3.28, 36.82], [-1.13, 4.77, 34.85], [-11.14, 6.24, 34.85], [-11.14, 7.74, 32.89], [-1.13, 3.29, 32.89], [-1.13, 4.77, 30.89], [-11.14, 6.23, 30.92], [-11.13, 8.13, 29.45], [-1.13, 3.39, 28.88]], "relaxed_positions_A": [[-1.45, 7.34, 7.03], [-4.56, 10.41, 7.11], [-2.6, 6.43, 9.05], [-3.41, 11.36, 9.12], [-6.04, 8.82, 8.53], [-4.58, 1.6, 10.13], [-1.42, 4.35, 10.16], [-1.49, 10.21, 10.35], [-4.52, 7.56, 10.36], [-6.01, 0.03, 11.77], [-6.0, 5.9, 11.76], [-2.99, 2.97, 11.76], [-1.57, 7.49, 13.17], [-4.42, 10.27, 13.19], [-4.59, 4.35, 13.33], [-1.43, 1.57, 13.35], [-3.0, 5.92, 14.76], [-3.0, 0.0, 14.76], [-6.01, 8.88, 14.76], [-4.57, 1.57, 16.17], [-1.41, 4.35, 16.19], [-1.59, 10.27, 16.33], [-4.44, 7.49, 16.35], [-6.01, 0.0, 17.76], [-6.01, 5.92, 17.76], [-3.0, 2.96, 17.76], [-1.57, 7.49, 19.18], [-4.42, 10.27, 19.2], [-4.59, 4.35, 19.33], [-1.43, 1.57, 19.35], [-3.01, 5.96, 20.75], [-3.01, 11.82, 20.78], [-6.02, 8.9, 20.76], [-4.48, 1.64, 22.17], [-1.52, 4.29, 22.15], [-1.59, 10.26, 22.36], [-4.44, 7.54, 22.39], [-6.39, 0.51, 23.52], [-5.59, 5.43, 23.36], [-2.95, 2.9, 23.99], [-4.39, 4.57, 25.37], [-1.6, 1.35, 25.49], [-7.46, 7.34, 7.03], [-10.57, 10.41, 7.11], [-8.61, 6.43, 9.05], [-9.42, 11.36, 9.12], [-0.04, 8.82, 8.53], [-10.58, 1.6, 10.13], [-7.42, 4.35, 10.16], [-7.5, 10.21, 10.35], [-10.53, 7.56, 10.36], [-0.0, 0.03, 11.77], [-12.01, 5.9, 11.76], [-9.0, 2.97, 11.76], [-7.58, 7.49, 13.17], [-10.42, 10.27, 13.19], [-10.6, 4.35, 13.33], [-7.44, 1.57, 13.35], [-9.01, 5.92, 14.76], [-9.01, 0.0, 14.76], [0.0, 8.88, 14.76], [-10.58, 1.57, 16.17], [-7.42, 4.35, 16.19], [-7.6, 10.27, 16.33], [-10.44, 7.49, 16.35], [0.0, 0.0, 17.76], [0.0, 5.92, 17.76], [-9.01, 2.96, 17.76], [-7.58, 7.49, 19.18], [-10.42, 10.27, 19.2], [-10.6, 4.35, 19.33], [-7.44, 1.57, 19.35], [-9.01, 5.95, 20.76], [-9.02, 11.83, 20.78], [-0.01, 8.89, 20.76], [-10.47, 1.64, 22.21], [-7.55, 4.3, 22.21], [-7.59, 10.28, 22.38], [-10.45, 7.53, 22.4], [-0.38, 0.48, 23.48], [-11.62, 5.43, 23.38], [-8.97, 2.91, 24.07], [-10.5, 4.53, 25.43], [-7.55, 1.42, 25.55], [-5.12, 11.1, 46.12], [-3.12, 0.4, 46.73], [-3.12, 1.81, 44.73], [-5.13, 9.19, 44.67], [-5.13, 10.7, 42.71], [-3.13, 0.34, 42.72], [-3.13, 1.82, 40.75], [-5.13, 9.21, 40.75], [-5.13, 10.7, 38.79], [-3.13, 0.33, 38.79], [-3.13, 1.82, 36.82], [-5.13, 9.21, 36.82], [-5.13, 10.7, 34.85], [-3.13, 0.33, 34.85], [-3.13, 1.82, 32.89], [-5.13, 9.22, 32.87], [-5.13, 10.68, 30.86], [-3.12, 0.3, 30.9], [-3.12, 2.2, 29.46], [-5.13, 9.26, 28.83], [-5.12, 5.18, 46.12], [-3.12, 6.32, 46.73], [-3.12, 7.73, 44.73], [-5.13, 3.27, 44.67], [-5.13, 4.78, 42.71], [-3.13, 6.26, 42.72], [-3.13, 7.74, 40.75], [-5.13, 3.29, 40.75], [-5.13, 4.78, 38.79], [-3.13, 6.25, 38.79], [-3.13, 7.74, 36.82], [-5.13, 3.29, 36.82], [-5.13, 4.78, 34.85], [-3.13, 6.25, 34.85], [-3.13, 7.74, 32.89], [-5.13, 3.29, 32.89], [-5.13, 4.77, 30.89], [-3.13, 6.23, 30.92], [-3.13, 8.11, 29.44], [-5.13, 3.33, 28.91], [-9.13, 11.1, 46.12], [-7.13, 0.4, 46.73], [-7.13, 1.81, 44.73], [-9.13, 9.19, 44.67], [-9.13, 10.7, 42.71], [-7.13, 0.34, 42.72], [-7.13, 1.82, 40.75], [-9.13, 9.21, 40.75], [-9.13, 10.7, 38.79], [-7.13, 0.33, 38.79], [-7.13, 1.82, 36.82], [-9.13, 9.21, 36.82], [-9.13, 10.7, 34.85], [-7.13, 0.33, 34.85], [-7.13, 1.82, 32.89], [-9.14, 9.22, 32.87], [-9.14, 10.68, 30.85], [-7.14, 0.29, 30.91], [-7.13, 2.17, 29.45], [-9.14, 9.26, 28.84], [-9.13, 5.18, 46.12], [-7.13, 6.32, 46.73], [-7.13, 7.73, 44.73], [-9.13, 3.27, 44.67], [-9.13, 4.78, 42.71], [-7.13, 6.26, 42.72], [-7.13, 7.74, 40.75], [-9.13, 3.29, 40.75], [-9.13, 4.78, 38.79], [-7.13, 6.25, 38.79], [-7.13, 7.74, 36.82], [-9.13, 3.29, 36.82], [-9.13, 4.78, 34.85], [-7.13, 6.25, 34.85], [-7.13, 7.74, 32.89], [-9.13, 3.29, 32.88], [-9.14, 4.77, 30.88], [-7.13, 6.23, 30.91], [-7.13, 8.12, 29.46], [-9.13, 3.34, 28.88], [-1.12, 11.1, 46.12], [-11.13, 0.4, 46.73], [-11.13, 1.81, 44.73], [-1.12, 9.19, 44.67], [-1.12, 10.7, 42.71], [-11.13, 0.34, 42.72], [-11.14, 1.82, 40.75], [-1.13, 9.21, 40.75], [-1.13, 10.7, 38.79], [-11.14, 0.33, 38.79], [-11.14, 1.82, 36.82], [-1.13, 9.21, 36.82], [-1.13, 10.7, 34.85], [-11.14, 0.33, 34.85], [-11.14, 1.82, 32.89], [-1.13, 9.22, 32.87], [-1.13, 10.68, 30.86], [-11.14, 0.31, 30.9], [-11.15, 2.21, 29.45], [-1.13, 9.26, 28.83], [-1.12, 5.18, 46.12], [-11.13, 6.32, 46.73], [-11.13, 7.73, 44.73], [-1.12, 3.27, 44.67], [-1.12, 4.78, 42.71], [-11.13, 6.26, 42.72], [-11.14, 7.74, 40.75], [-1.13, 3.29, 40.75], [-1.13, 4.78, 38.79], [-11.14, 6.25, 38.79], [-11.14, 7.74, 36.82], [-1.13, 3.29, 36.82], [-1.13, 4.78, 34.85], [-11.14, 6.25, 34.85], [-11.14, 7.74, 32.89], [-1.13, 3.3, 32.88], [-1.13, 4.77, 30.89], [-11.14, 6.23, 30.92], [-11.14, 8.12, 29.45], [-1.13, 3.38, 28.87]], "largest_force_eV_per_A": 0.026}, "notes_on_the_results": {"warnings": ["ZnAl₂Te₄'s bare levels, and so the dipole, are those of its partly filled plane, and may be far from a real surface's. So may the line-up, where the crystals hardly bond."]}, "run_times": ["structure search with the learned potential PET-MAD and D3 (204 atoms): 641 s on 16 vCPUs (AMD EPYC).", "r²SCAN+rVV10 potentials and edges of a bulk crystal in our DFT code, 2 runs (2 to 7 atoms): 4 to 11 s each on 16 vCPUs (AMD EPYC, Intel Xeon).", "HSE06 band edges of a bulk crystal in our DFT code, 2 runs (2 to 7 atoms): 6 to 9 s each on 16 vCPUs (AMD EPYC, Intel Xeon).", "r²SCAN+rVV10 relaxation of a slab in our DFT code, 3 runs (84 to 204 atoms): 84 to 307 s each on 16 vCPUs (AMD EPYC, Intel Xeon).", "r²SCAN+rVV10 single point of a slab in our DFT code, 3 runs (84 to 204 atoms): 98 to 237 s each on 16 vCPUs (Intel Xeon)."]}